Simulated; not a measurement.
{"formula": "Mg2AgGa7", "space_group": "P-4m2", "property": "orbital make-up of the electronic states", "method": {"name": "r²SCAN, with Löwdin's projections of the states", "program": "our DFT code", "known_error": "In our tests on 61 crystals, our DFT code and VASP agreed within 0.05 eV on a centre and 1 point on a share nine times in ten, but another choice of orbitals often changes a share by 10 to 60% of itself, and typically moves a centre by 0.1 eV, or by 0.3 for an early metal's d and 0.7 for a metal's p."}, "notes": ["Our DFT code projects the states on free atoms' orbitals, made orthogonal by Löwdin's method, and our own script averages over energy, so counts and shares are approximate.", "A shell's centre is the mean energy of the middle 80% of its filled states, over all its element's atoms, and its marks are the means around their 10% and 90% points. Its count includes its share of the bonds, so a formally empty shell has one too.", "Energies are from the Fermi level, and states are counted down to −12 eV, or −17 for Ga 4s and Ga 4p. A shell may have gaps between its marks, so its centre is a mean and needn't be a level. Weight in a distant band can pull a mark far out, and the centre too.", "Densities of states are of both spins, and are converged to about 5%, except beside narrow peaks and in dips. Those at the Fermi level are averaged over about 0.1 eV, so beside a steep edge they take in its tail.", "The rest of the states lies in shells that aren't named, such as most elements' outer s, or in no orbital, as between the atoms. Most metals' empty p shells aren't projected on, so their neighbours' counts and shares take in part of that weight."], "structure": {"cell": {"a": 4.1, "c": 11.269}, "sites": [["Mg", "2g", 0, 0.5, 0.223], ["Ag", "1a", 0, 0, 0], ["Ga", "1b", 0.5, 0.5, 0], ["Ga", "1c", 0.5, 0.5, 0.5], ["Ga", "1d", 0, 0, 0.5], ["Ga", "2g", 0, 0.5, 0.6407], ["Ga", "2g", 0, 0.5, 0.8552]], "relaxed_in": "r²SCAN", "starting_structure": "a guess, made by putting other elements into another crystal's structure, and relaxing or resizing it with learned potentials"}, "values": {"filled_shells": {"Ag 4d": {"electrons_per_atom": 9.7, "centre_eV": -5.7, "lower_mark_eV": -6.6, "upper_mark_eV": -4.2}, "Ga 4s": {"electrons_per_atom": 1.1, "centre_eV": -6.81, "lower_mark_eV": -10.4, "upper_mark_eV": -2.0}, "Ga 4p": {"electrons_per_atom": 2.4, "centre_eV": -3.81, "lower_mark_eV": -8.6, "upper_mark_eV": -0.9}}, "states_at_the_fermi_level_per_eV_per_atom": 0.25, "mean_states_per_eV_per_atom_in_ranges_from_the_fermi_level": {"−1.5 to 0 eV": 0.31, "−0.3 to 0 eV": 0.27, "0 to 0.3 eV": 0.24, "0 to 1.5 eV": 0.33}, "shares_at_the_fermi_level_percent": {"Ga 4p": 59, "Ga 4s": 17, "Ag 4d": 3, "the rest": 22}, "states_at_the_fermi_level_per_eV_per_atom_of_its_element": {"Ag 4d": 0.065, "Ga 4s": 0.062, "Ga 4p": 0.21}}, "ground_state": {"method": "r²SCAN", "program": "our DFT code", "energy_above_hull_meV_per_atom": 78, "magnetic_order": "none"}, "notes_on_the_results": {"notes": ["Within 1.5 eV of the Fermi level the density of states, per eV and atom and averaged over about 0.1 eV, is highest (0.47) at +1.45 eV. Within 1.5 eV of the Fermi level it is lowest (0.24) at +0.10 eV."]}, "run_times": {"this_property": ["Our DFT code, r²SCAN single point with density of states (10 atoms, 324 k-points, 1,536-point k-mesh for the density of states): 28 s on 16 vCPUs (AMD EPYC)."]}}